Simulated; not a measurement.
{"property": "how strain changes a point defect's energies", "host": "monoclinic ZrO2", "formula": "ZrO2", "defect": "Sc on a site of Zr paired with an interstitial H", "symbol": "Sc_Zr–H_i", "method": "Plane-wave PAW DFT, in a supercell of 144 sites with one k-point away from Γ, Gaussian smearing of 0.01 eV and no symmetry, at 0 K and without vibrations, dispersion or spin–orbit coupling. Each charge starts from its own lowest site, structure and spin, which a search of many sites, rebonded shapes and random moves had found in r²SCAN and HSE06, without strain and with an older build. HSE06 relaxed the atoms to 0.005 eV/Å without strain, and to 0.01 at each strain of the series. DD-r²SCAN and r²SCAN each moved the atoms again, without strain. Each method has its own lattice and elastic constants, and its cutoff's middle is 510 eV in HSE06, 570 eV in DD-r²SCAN and 570 eV in r²SCAN. DD-r²SCAN is a dielectric-dependent global hybrid on r²SCAN, whose 20.6% of exact exchange is the inverse of r²SCAN's optical permittivity. Each relaxed cell was searched for lower electronic states. A strained one starts from the unstrained structure and magnetic order, so another form may come lower under strain. Dipoles come from the stress less the perfect supercell's, averaged over the defect's own symmetry. Charged formation energies have Kumagai and Oba's correction, with r²SCAN's static permittivity and its slope in the strain. Their dipoles take the band edge's own slope, in place of the program's estimated offset.", "known_error": "Against measurements, and as a share of their mean size, HSE06 missed the volumes of 12 dopants in Si, Ge, GaAs and diamond by 20% on average, the pressure shifts of 16 levels in Si, Ge, GaAs and InP by 19%, and the traceless dipoles of 6 defects in Si and diamond by 26%, with every clear sign right. Most of those levels' shifts are largely the band's own. No other host was checked, and so no oxide or nitride.", "definitions": "Strain and stress are positive in tension. The conventional cell's a lies along x and its b in the plane of x and y, and tensors are listed as xx, yy, zz, yz, xz and xy. The elastic dipole is minus the formation energy's slope in the strain, with the atoms' chemical potentials fixed. The relaxation volume is that energy's slope in the pressure, where 1 Å³ is 6.24 meV/GPa. It's the crystal's change of volume at a fixed number of sites. An atom's listed neighbours are only its nearest, and may leave out bonds that are over about a tenth longer. A charged defect's values depend on where its electrons go, and have the Fermi level tied to the valence band's top unless they name the conduction band. Where a strain splits either edge, dipoles and slopes take its mean, while the series takes the highest valence state and the lowest conduction one. Under biaxial strain the crystal is a film on the named plane with a free face, and under uniaxial stress a bar along the named direction with free sides, both by linear elasticity. The values hold only for the printed form and its copies under the host's symmetry. Any form on an unlike site or along an unlike bond wasn't strained, though it can lie close in energy and have slopes of the other sign.", "notes": ["At the charge -2: In the search this pair lay above its separated parts at every Fermi level, so it isn't bound, and would last only while they can't move.", "By the search it can also take the charge +1, at which it wasn't strained.", "At a biaxial strain of -2% in HSE06, the charge -2 may have changed its form, as an atom moved 0.38 Å."], "host_crystal": {"space_group": "P2_1/c", "a_b_c_Å": {"HSE06": [5.15, 5.197, 5.323], "DD-r²SCAN": [5.135, 5.199, 5.305], "r²SCAN": [5.153, 5.225, 5.33]}, "β_in_HSE06_degrees": 99.6, "volume_per_atom_Å3": {"HSE06": 11.71, "DD-r²SCAN": 11.65, "r²SCAN": 11.8}, "bulk_modulus_GPa": {"HSE06": 203, "DD-r²SCAN": 185, "r²SCAN": 176}, "elastic_constants_in_HSE06_GPa": {"C11": 344, "C12": 177, "C13": 107, "C15": 45, "C22": 393, "C23": 170, "C25": -6, "C33": 293, "C35": 1, "C44": 87, "C46": -10, "C55": 92, "C66": 130}, "band_gap_eV": {"HSE06": 5.3, "DD-r²SCAN": 6.02, "r²SCAN": 4.15}, "gap_under_pressure_meV_per_GPa": {"HSE06": -3.6, "DD-r²SCAN": 1.9, "r²SCAN": 0.8}, "dipole_to_add_per_unit_charge_for_the_conduction_band_in_HSE06_eV": [0.1, 3.7, -3.5, 0.0, -2.1, 0.0]}, "states": [{"charge": 0, "net_spin_μB": 0, "structure_in_HSE06": {"point_group_within_0.1_Å": "1", "in_words": "One H lies between the sites, with 1 O at 0.98 Å. One Sc has 7 O at 2.09 to 2.21 Å and 1 H at 2.24 Å, and lies 0.17 Å from a site of Zr, which in the perfect crystal has 7 neighbours at a mean 2.15 Å.", "nearest_atoms_Å": ["Sc -1.11 0.07 0.20", "H 1.09 -0.10 -0.18", "O 0.84 -0.90 0.33", "O 0.28 1.47 -0.57", "O -2.58 1.18 1.19", "O -1.64 -1.44 -1.25", "O -0.20 0.70 2.08", "O -2.07 -1.52 1.40", "O -2.11 1.11 -1.46"]}, "Bader_charges_and_volumes_in_HSE06": "H +0.60 e and 1.6 Å³; Sc +2.17 e and 8.2 Å³; the perfect host's O -1.36 e and 12.7 Å³; the perfect host's Zr +2.73 e and 9.8 Å³", "elastic_dipole_eV": {"HSE06": [0.9, 0.7, -2.4, 1.1, -0.5, -1.7], "DD-r²SCAN": [0.4, 0.3, -3.0, 1.1, -0.4, -1.8], "r²SCAN": [0.4, 0.1, -2.8, 1.0, -0.4, -1.7]}, "relaxation_volume_Å3": {"HSE06": -0.5, "DD-r²SCAN": -1.2, "r²SCAN": -1.2}, "slopes_of_the_formation_energy": {"meV_per_%_of_biaxial_strain": {"(0 0 1)": {"HSE06": -41, "DD-r²SCAN": -39, "r²SCAN": -35}}, "meV_per_%_of_strain_under_uniaxial_stress": {"[1 0 0]": {"HSE06": -12, "DD-r²SCAN": -6, "r²SCAN": -7}}}}, {"charge": -2, "net_spin_μB": 0, "structure_in_HSE06": {"point_group_within_0.1_Å": "1", "in_words": "One Sc has 7 O at 2.06 to 2.32 Å, and lies on a site of Zr, which in the perfect crystal has 7 neighbours at a mean 2.15 Å. One H lies between the sites, with 2 Zr at 1.99 to 2.08 Å, 4 O at 2.13 to 2.29 Å and 1 Zr at 2.34 Å. The host's other largest moves are O by 0.35 Å.", "nearest_atoms_Å": ["Sc -0.27 0.02 1.56", "H 0.26 -0.05 -1.54", "Zr 0.19 -1.99 -1.10", "Zr 0.66 0.02 -3.57", "O -1.95 1.17 1.26", "O -1.46 -1.43 2.40", "O 1.40 1.60 -2.32", "O 2.02 -1.10 -2.11", "O -1.21 -0.85 -0.15", "O 0.46 1.52 3.00", "O 1.34 -1.06 0.56", "O 0.93 -1.05 3.23", "O 0.88 1.61 0.34", "Zr 2.37 0.44 -0.66", "O -0.48 -1.59 -3.05"]}, "Bader_charges_and_volumes_in_HSE06": "Sc +2.18 e and 8.3 Å³; H -0.50 e and 5.7 Å³", "elastic_dipole_eV": {"HSE06": [10.2, 1.1, -1.8, 2.1, -3.4, -0.2], "DD-r²SCAN": [12.0, 0.2, 1.4, 2.5, -3.4, 0.3], "r²SCAN": [11.3, 0.0, 1.3, 2.3, -3.3, 0.3]}, "relaxation_volume_Å3": {"HSE06": 3.2, "DD-r²SCAN": 6.0, "r²SCAN": 5.9}, "relaxation_volume_with_the_Fermi_level_at_the_conduction_band_Å3": {"HSE06": 4.3, "DD-r²SCAN": 5.4, "r²SCAN": 5.7}, "slopes_of_the_formation_energy": {"meV_per_%_of_biaxial_strain": {"(0 0 1)": {"HSE06": -144, "DD-r²SCAN": -119, "r²SCAN": -112}}, "meV_per_%_of_strain_under_uniaxial_stress": {"[1 0 0]": {"HSE06": -117, "DD-r²SCAN": -138, "r²SCAN": -131}}}}], "levels": [{"transition": "(0/-2)", "above_the_valence_band_eV": {"HSE06": 4.3, "DD-r²SCAN": 4.7, "r²SCAN": 3.5}, "growth_of_its_distance_from_the_valence_band_meV_per_GPa": {"HSE06": 11, "DD-r²SCAN": 22, "r²SCAN": 22}, "growth_of_its_distance_from_the_conduction_band_meV_per_GPa": {"HSE06": -15, "DD-r²SCAN": -20, "r²SCAN": -21}}], "agreement_of_the_methods": "Each of the defect's volumes and slopes has 3 methods. Of the 9 that aren't close to zero, they agree on every sign, and their range is a median 30% of the largest size. They agree on the order of the charges' volumes.", "series_in_HSE06": {"hydrostatic_pressure": {"volume_change_%": [-1.5, 0.0, 1.5], "pressure_GPa": [2.91, 0.0, -3.05], "band_gap_eV": [5.294, 5.296, 5.311], "charge_0": {"change_in_formation_energy_meV": [-13, 0, 4], "mean_distance_from_H_to_its_1_nearest_O_Å": [0.978, 0.979, 0.979], "mean_distance_from_Sc_to_its_7_nearest_O_Å": [2.153, 2.163, 2.175]}, "charge_-2": {"change_in_formation_energy_meV": [87, 0, -47], "mean_distance_from_Sc_to_its_5_nearest_O_Å": [2.12, 2.128, 2.136], "mean_distance_from_H_to_its_2_nearest_Zr_Å": [2.005, 2.033, 2.071]}, "(0/-2)_above_the_valence_band_eV": [4.353, 4.278]}, "biaxial_strain_on_(0 0 1)": {"strain_%": [-2.0, -1.0, 0.0, 1.0, 2.0], "stress_GPa": [-8.19, -4.09, 0.0, 3.97, 7.74], "volume_change_per_unit_strain": 1.05, "band_gap_eV": [5.553, 5.396, 5.296, 5.226, 5.17], "rise_of_the_valence_top_beyond_its_mean_slope_meV": [-42, -12, 0, -10, -36], "charge_0": {"change_in_formation_energy_meV": [105, 45, 0, -39, -76], "mean_distance_from_H_to_its_1_nearest_O_Å": [0.984, 0.981, 0.979, 0.977, 0.976], "mean_distance_from_Sc_to_its_7_nearest_O_Å": [2.146, 2.154, 2.163, 2.172, 2.181]}, "charge_-2": {"change_in_formation_energy_meV": [278, 149, 0, -134, -249], "mean_distance_from_Sc_to_its_5_nearest_O_Å": [2.108, 2.118, 2.128, 2.138, 2.148], "mean_distance_from_H_to_its_2_nearest_Zr_Å": [2.243, 2.147, 2.033, 2.009, 1.998]}}, "uniaxial_stress_along_[1 0 0]": {"strain_%": [-1.0, 0.0, 1.0], "stress_GPa": [-2.3, 0.0, 2.43], "volume_change_per_unit_strain": 0.47, "band_gap_eV": [5.296, 5.296, 5.285], "charge_0": {"change_in_formation_energy_meV": [10, 0, -14], "mean_distance_from_H_to_its_1_nearest_O_Å": [0.977, 0.979, 0.981], "mean_distance_from_Sc_to_its_7_nearest_O_Å": [2.161, 2.163, 2.166]}, "charge_-2": {"change_in_formation_energy_meV": [122, 0, -113], "mean_distance_from_Sc_to_its_5_nearest_O_Å": [2.125, 2.128, 2.132], "mean_distance_from_H_to_its_2_nearest_Zr_Å": [2.029, 2.033, 2.032]}}}, "run_times": ["HSE06 relaxation and search for lower states of the perfect supercell, in the DFT code (144 atoms): 37 s on one H200.", "HSE06 relaxation and search for lower states, in the DFT code, 2 runs (145 atoms): 37 to 54 s each on one H100.", "HSE06 relaxations and searches for lower states under strain of the perfect supercell, in the DFT code, 2 runs (144 atoms): 54 to 107 s each on one H100.", "HSE06 relaxations and searches for lower states under strain of the perfect supercell, in the DFT code (144 atoms): 51 s on one H200.", "HSE06 relaxations and searches for lower states under strain, in the DFT code, 2 runs (145 atoms): 217 to 263 s each on one H100.", "DD-r²SCAN relaxation and search for lower states of the perfect supercell, in the DFT code (144 atoms): 49 s on one H200.", "DD-r²SCAN relaxation and search for lower states, in the DFT code, 2 runs (145 atoms): 53 s each on one H100.", "r²SCAN relaxation and search for lower states of the perfect supercell, in the DFT code (144 atoms): 147 s on 8 vCPUs (AMD EPYC).", "r²SCAN relaxation and search for lower states, in the DFT code, 2 runs (145 atoms): 286 to 297 s each on 8 vCPUs (AMD EPYC 9755)."]}